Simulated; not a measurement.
{"material": "Pnma GeS(100) on I-42d CdSnP₂(110)", "family": "junctions of semiconductors and insulators", "design": {"substrate": "CdSnP2", "film": "GeS", "fit": 1}, "method": "One abrupt interface between two stoichiometric slabs in vacuum, at 0 K, with the film strained to the substrate. Indices are on the axes of each space group's standard setting. Each crystal was relaxed beforehand in r²SCAN+rVV10 in VASP. The learned potential PET-MAD ranked its faces and endings, and with D3 chose the arrangement, and but for magnetic metals and some other magnets set the film's thinning and inner displacements and each slab's far face, which DFT holds as they are. r²SCAN+rVV10 in our DFT code (PAW, 480 eV, dipole correction) relaxed up to 6 Å on each side of the interface, and the same atoms of each slab alone, for up to three pairs of endings. The values are those of the pair with the highest work of separation less the cost of its two cuts, which is the potential's less what the bare slabs gain in DFT. Band edges are those of the unstrained bulk crystals in HSE06, plus any spin–orbit shift from r²SCAN in VASP, lined up by the atoms' potentials in each slab's middle, and followed to the interface along any field there.", "check_against_measurements": {"summary": "The valence offsets were compared with published measurements on 103 pairs, whatever face was measured, and the conduction offsets on 40, many of them derived from measured gaps. They were 0.91 and 0.93 eV off (root mean square). Half of the valence offsets were within 0.38 eV, but 19 missed by over 1 eV, and the worst by 3.9 eV. Sorted afterwards, those with a face that is said to be made neutral by a partly filled plane, or with a warning of a field, did no better than predicting no change, and those with a gap of over 6 eV were about 1.2 eV off. The work and the dipole are unchecked. About a fifth of the library was added after this comparison: most of its magnets, ordered alloys and semimetals, every crystal of over 24 atoms, and those with Pr, Nd or a noble gas.", "properties": {"valence offset": {"bar": "missed, with a mean error in a change of 0.92 eV, against a bar of 0.35 and 1.76 for predicting no change", "least_change_taken_as_resolved": "0.95 eV"}, "conduction offset": {"bar": "missed, with a mean error in a change of 0.70 eV, against a bar of 0.35 and 1.42 for predicting no change", "least_change_taken_as_resolved": "0.95 eV"}}}, "known_limit": "Our DFT code often warns that a k-mesh, which is shifted off Γ, lacks the crystal's symmetry. For 107 bulk crystals with that warning, the HSE06 gaps were within 0.1 eV of VASP's. Its effect on the slabs is untested.", "warnings": ["Nothing tests how far the two crystals would react in time, or whether this interface could be grown. Other faces, endings or oxygen contents can give very different values."], "substrate": {"formula": "CdSnP2", "space_group": "I-42d", "lattice_lengths_A": [5.911, 5.911, 11.564], "face": "(110)", "cells_in_the_ending": 1, "outer_planes_before_relaxing": "CdSnP₂, CdSnP₂ at 2.1 Å", "on_the_relaxed_bare_face": "each element's outermost atom lies at a depth of 0.0 Å for P, 0.8 Å for Cd and 0.8 Å for Sn", "hse06_gap_eV": 1.2, "r2scan_rvv10_gap_without_spin_orbit_coupling_eV": 0.82, "spin_orbit_coupling_included": true, "bare_ionisation_energy_eV": 5.59, "bare_electron_affinity_eV": 4.39}, "film": {"formula": "GeS", "space_group": "Pnma", "lattice_lengths_A": [10.519, 3.602, 4.409], "face": "(100)", "cells_in_the_ending": 1, "outer_planes_before_relaxing": "GeS, GeS at 2.5 Å", "on_the_relaxed_bare_face": "each element's outermost atom lies at a depth of 0.0 Å for Ge and 0.3 Å for S", "note": "The lattice lengths are the unstrained crystal's, and the bare levels the strained film's.", "hse06_gap_eV": 1.69, "r2scan_rvv10_gap_without_spin_orbit_coupling_eV": 1.3, "spin_orbit_coupling_included": true, "bare_ionisation_energy_eV": 5.19, "bare_electron_affinity_eV": 3.5}, "fit": "6 cells of GeS(100) on 2 of CdSnP₂(110), with [010] along [1-11], in 96.7 Å² and 208 atoms; the film is strained by +4.6% and −3.0% in the plane and −0.1% along its normal", "values": {"valence_offset_eV": 0.23, "conduction_offset_eV": 0.72, "work_of_separation_J_per_m2": 0.4, "shortest_distance_across_A": 2.5, "interface_dipole_eV": -0.17, "alignment": "staggered (type II), with the lower conduction edge in CdSnP₂ and the higher valence edge in GeS"}, "standard_errors": {}, "definitions": {"valence_offset_eV": "The film's valence edge less the substrate's.", "conduction_offset_eV": "The film's conduction edge less the substrate's.", "work_of_separation_J_per_m2": "The energy to part the interface into two relaxed slabs, with the film still strained.", "shortest_distance_across_A": "The shortest distance between an atom of the substrate and one of the film.", "interface_dipole_eV": "How far joining raises the film's levels against the substrate's, from where a common vacuum level puts them."}, "search": ["the learned potential PET-MAD, with D3's dispersion, relaxed 32 placings, and has a work of separation of 0.37 J/m² for this one", "CdSnP₂ ends, before relaxing and in one cell of its face, in CdSnP₂, CdSnP₂ at 2.1 Å", "GeS ends, before relaxing and in one cell of its face, in GeS, GeS at 2.5 Å"], "other_endings": [], "bonding": "shortest distance across 2.50 Å (Ge–P, the film's atom first); contacts within 1.17 times their covalent radii and 0.7 Å of both atoms' shortest: Ge–P 1.0 per nm² at 2.50 Å, Ge–Sn 1.0 per nm² at 2.88 Å", "structure": {"cell_A": [[7.135, 0.0, 0.0], [2.662, 13.55, 0.0], [0.0, 0.0, 61.44]], "symbols": "P Cd Sn P P Cd Sn P P Cd Sn P P Cd Sn P P Cd Sn P P Cd Sn P P Cd Sn P P Cd Sn P P Cd Sn P P Cd Sn P P Cd Sn P P Cd Sn P P Cd Sn P P Cd Sn P P Cd Sn P P Cd Sn P P Cd Sn P P Cd Sn P P Cd Sn P P Cd Sn P P Cd Sn P P Cd Sn P Ge S S Ge Ge S S Ge Ge S S Ge Ge S S Ge Ge S S Ge Ge S S Ge Ge S S Ge Ge S S Ge Ge S S Ge Ge S S Ge Ge S S Ge Ge S S Ge Ge S S Ge Ge S S Ge Ge S S Ge Ge S S Ge Ge S S Ge Ge S S Ge Ge S S Ge Ge S S Ge Ge S S Ge Ge S S Ge Ge S S Ge Ge S S Ge Ge S S Ge Ge S S Ge Ge S S Ge Ge S S Ge Ge S S Ge Ge S S Ge", "substrate_atoms": 88, "positions_from_the_learned_potential_A": [[2.39, 6.08, 6.76], [2.16, 3.69, 7.54], [6.72, 0.17, 7.56], [7.0, 2.6, 7.04], [6.08, 5.94, 9.18], [6.28, 13.53, 9.07], [5.98, 3.43, 9.19], [3.62, 2.55, 9.27], [7.17, 2.58, 11.27], [7.12, 0.01, 11.33], [2.43, 3.39, 11.32], [2.46, 5.91, 11.3], [3.6, 2.51, 13.36], [6.02, 3.39, 13.39], [3.57, -0.0, 13.39], [6.09, 5.95, 13.42], [2.52, 5.95, 15.45], [2.45, 3.39, 15.48], [0.0, 0.0, 15.48], [7.17, 2.51, 15.51], [6.05, 5.9, 17.54], [1.33, 6.78, 17.57], [6.02, 3.39, 17.57], [3.64, 2.57, 17.6], [7.21, 2.57, 19.63], [0.0, 0.0, 19.66], [2.45, 3.39, 19.66], [2.48, 5.9, 19.69], [3.6, 2.51, 21.72], [6.02, 3.39, 21.75], [3.57, -0.0, 21.75], [6.09, 5.95, 21.78], [2.51, 5.97, 23.82], [2.44, 3.4, 23.8], [0.01, 0.0, 23.83], [7.17, 2.52, 23.85], [6.06, 5.93, 25.86], [1.36, 6.76, 25.99], [5.99, 3.42, 25.89], [3.65, 2.48, 25.91], [7.1, 2.75, 28.05], [6.94, 0.24, 27.68], [2.21, 3.68, 27.52], [2.3, 5.97, 28.26], [7.29, 12.85, 6.76], [7.06, 10.46, 7.54], [4.49, 6.94, 7.56], [4.76, 9.37, 7.04], [3.84, 12.72, 9.18], [1.39, 6.76, 9.07], [3.74, 10.2, 9.19], [8.52, 9.33, 9.27], [4.94, 9.36, 11.27], [4.88, 6.79, 11.33], [7.32, 10.16, 11.32], [7.36, 12.69, 11.3], [8.5, 9.29, 13.36], [3.78, 10.16, 13.39], [1.33, 6.78, 13.39], [3.85, 12.73, 13.42], [7.42, 12.73, 15.45], [7.35, 10.16, 15.48], [4.9, 6.78, 15.48], [4.93, 9.29, 15.51], [3.81, 12.68, 17.54], [6.23, 13.55, 17.57], [3.78, 10.16, 17.57], [8.54, 9.34, 17.6], [4.97, 9.34, 19.63], [4.9, 6.78, 19.66], [7.35, 10.16, 19.66], [7.38, 12.68, 19.69], [8.5, 9.29, 21.72], [3.78, 10.16, 21.75], [1.33, 6.78, 21.75], [3.85, 12.73, 21.78], [7.43, 12.71, 23.81], [7.35, 10.13, 23.88], [4.89, 6.8, 23.82], [4.91, 9.32, 23.88], [3.85, 12.68, 25.88], [6.27, 13.46, 25.98], [3.74, 10.16, 25.96], [8.49, 9.32, 26.08], [4.84, 9.38, 28.06], [4.56, 6.85, 27.68], [7.22, 10.21, 28.1], [7.36, 12.69, 28.15], [2.21, 7.22, 54.68], [4.02, 5.63, 54.35], [2.1, 7.87, 52.35], [3.84, 9.47, 52.03], [2.34, 6.05, 49.32], [4.08, 7.65, 49.03], [2.14, 9.91, 46.97], [3.98, 8.31, 46.68], [2.28, 7.16, 44.07], [4.1, 5.55, 43.77], [2.16, 7.81, 41.72], [3.9, 9.42, 41.42], [2.34, 6.05, 38.82], [4.08, 7.65, 38.52], [2.14, 9.91, 36.47], [3.98, 8.31, 36.17], [2.2, 7.2, 33.42], [4.03, 5.6, 33.1], [2.12, 7.86, 31.03], [3.85, 9.67, 30.79], [2.51, 2.71, 54.68], [4.33, 1.11, 54.35], [2.4, 3.35, 52.35], [4.14, 4.95, 52.03], [2.64, 1.53, 49.32], [4.39, 3.14, 49.03], [2.45, 5.4, 46.97], [4.28, 3.79, 46.68], [2.58, 2.64, 44.07], [4.4, 1.04, 43.77], [2.47, 3.3, 41.72], [4.21, 4.9, 41.42], [2.64, 1.53, 38.82], [4.39, 3.14, 38.52], [2.45, 5.4, 36.47], [4.28, 3.79, 36.17], [2.55, 2.56, 33.46], [4.32, 1.04, 33.31], [2.43, 3.28, 31.04], [4.25, 4.79, 30.81], [5.78, 7.22, 54.68], [7.59, 5.63, 54.35], [5.66, 7.87, 52.35], [7.4, 9.47, 52.03], [5.91, 6.05, 49.32], [7.65, 7.65, 49.03], [5.71, 9.91, 46.97], [7.54, 8.31, 46.68], [5.84, 7.16, 44.07], [7.67, 5.55, 43.77], [5.73, 7.81, 41.72], [7.47, 9.42, 41.42], [5.91, 6.05, 38.82], [7.65, 7.65, 38.52], [5.71, 9.91, 36.47], [7.54, 8.31, 36.17], [5.78, 7.19, 33.42], [7.6, 5.61, 33.14], [5.64, 7.89, 31.02], [7.47, 9.27, 30.8], [6.08, 2.71, 54.68], [0.76, 1.11, 54.35], [5.97, 3.35, 52.35], [7.7, 4.95, 52.03], [6.21, 1.53, 49.32], [0.82, 3.14, 49.03], [6.01, 5.4, 46.97], [7.84, 3.79, 46.68], [6.15, 2.64, 44.07], [0.84, 1.04, 43.77], [6.03, 3.3, 41.72], [7.77, 4.9, 41.42], [6.21, 1.53, 38.82], [0.82, 3.14, 38.52], [6.01, 5.4, 36.47], [7.84, 3.79, 36.17], [6.07, 2.53, 33.57], [0.82, 0.91, 33.11], [5.97, 3.15, 31.27], [7.66, 4.8, 30.78], [9.04, 11.74, 54.68], [3.72, 10.14, 54.35], [8.93, 12.38, 52.35], [0.87, 0.43, 52.03], [9.18, 10.56, 49.32], [3.78, 12.17, 49.03], [6.32, 0.88, 46.97], [3.67, 12.82, 46.68], [9.11, 11.68, 44.07], [3.8, 10.07, 43.77], [9.0, 12.33, 41.72], [0.94, 0.38, 41.42], [9.18, 10.56, 38.82], [3.78, 12.17, 38.52], [6.32, 0.88, 36.47], [3.67, 12.82, 36.17], [9.05, 11.71, 33.44], [3.75, 10.12, 33.28], [9.01, 12.19, 31.07], [0.93, 0.28, 30.81], [5.48, 11.74, 54.68], [7.29, 10.14, 54.35], [5.36, 12.38, 52.35], [4.44, 0.43, 52.03], [5.61, 10.56, 49.32], [7.35, 12.17, 49.03], [2.75, 0.88, 46.97], [7.24, 12.82, 46.68], [5.54, 11.68, 44.07], [7.37, 10.07, 43.77], [5.43, 12.33, 41.72], [4.51, 0.38, 41.42], [5.61, 10.56, 38.82], [7.35, 12.17, 38.52], [2.75, 0.88, 36.47], [7.24, 12.82, 36.17], [5.51, 11.72, 33.42], [7.33, 10.07, 33.02], [5.37, 12.19, 31.04], [4.49, 0.14, 30.38]], "relaxed_positions_A": [[2.39, 6.08, 6.76], [2.16, 3.69, 7.54], [6.72, 0.17, 7.56], [7.0, 2.6, 7.04], [6.08, 5.94, 9.18], [6.28, 13.53, 9.07], [5.98, 3.43, 9.19], [3.62, 2.55, 9.27], [7.17, 2.58, 11.27], [7.12, 0.01, 11.33], [2.43, 3.39, 11.32], [2.46, 5.91, 11.3], [3.6, 2.51, 13.36], [6.02, 3.39, 13.39], [3.57, 0.0, 13.39], [6.09, 5.95, 13.42], [2.52, 5.95, 15.45], [2.45, 3.39, 15.48], [0.0, 0.0, 15.48], [7.17, 2.51, 15.51], [6.05, 5.9, 17.54], [1.33, 6.78, 17.57], [6.02, 3.39, 17.57], [3.64, 2.57, 17.6], [7.21, 2.57, 19.63], [0.0, 0.0, 19.66], [2.45, 3.39, 19.66], [2.48, 5.9, 19.69], [3.6, 2.51, 21.72], [6.02, 3.39, 21.75], [3.57, 0.0, 21.75], [6.09, 5.95, 21.78], [2.52, 5.96, 23.81], [2.45, 3.39, 23.82], [0.02, 0.01, 23.83], [7.17, 2.53, 23.86], [6.09, 5.94, 25.85], [1.4, 6.75, 26.0], [6.0, 3.43, 25.9], [3.66, 2.5, 25.94], [7.09, 2.78, 28.05], [6.99, 0.25, 27.73], [2.22, 3.7, 27.57], [2.33, 6.0, 28.28], [7.29, 12.85, 6.76], [7.06, 10.46, 7.54], [4.49, 6.94, 7.56], [4.76, 9.37, 7.04], [3.84, 12.72, 9.18], [1.39, 6.76, 9.07], [3.74, 10.2, 9.19], [8.52, 9.33, 9.27], [4.94, 9.36, 11.27], [4.88, 6.79, 11.33], [7.32, 10.16, 11.32], [7.36, 12.69, 11.3], [8.5, 9.29, 13.36], [3.78, 10.16, 13.39], [1.33, 6.78, 13.39], [3.85, 12.73, 13.42], [7.42, 12.73, 15.45], [7.35, 10.16, 15.48], [4.9, 6.78, 15.48], [4.93, 9.29, 15.51], [3.81, 12.68, 17.54], [6.23, 13.55, 17.57], [3.78, 10.16, 17.57], [8.54, 9.34, 17.6], [4.97, 9.34, 19.63], [4.9, 6.78, 19.66], [7.35, 10.16, 19.66], [7.38, 12.68, 19.69], [8.5, 9.29, 21.72], [3.78, 10.16, 21.75], [1.33, 6.78, 21.75], [3.85, 12.73, 21.78], [7.44, 12.71, 23.81], [7.35, 10.13, 23.89], [4.9, 6.81, 23.82], [4.91, 9.32, 23.89], [3.86, 12.7, 25.89], [6.3, 13.47, 25.99], [3.75, 10.18, 25.97], [8.5, 9.32, 26.08], [4.84, 9.4, 28.07], [4.59, 6.88, 27.66], [7.22, 10.25, 28.09], [7.4, 12.72, 28.17], [2.19, 7.31, 54.61], [4.01, 5.71, 54.28], [2.08, 7.95, 52.28], [3.82, 9.55, 51.96], [2.32, 6.13, 49.25], [4.07, 7.74, 48.96], [2.13, 10.0, 46.9], [3.96, 8.39, 46.61], [2.26, 7.25, 44.0], [4.08, 5.64, 43.69], [2.15, 7.9, 41.65], [3.88, 9.5, 41.35], [2.32, 6.13, 38.75], [4.07, 7.74, 38.45], [2.13, 10.0, 36.4], [3.96, 8.39, 36.1], [2.16, 7.18, 33.42], [3.99, 5.59, 33.11], [2.1, 7.83, 31.03], [3.83, 9.62, 30.79], [2.5, 2.79, 54.61], [4.31, 1.19, 54.28], [2.38, 3.44, 52.28], [4.12, 5.04, 51.96], [2.63, 1.61, 49.25], [4.37, 3.22, 48.96], [2.43, 5.48, 46.9], [4.26, 3.88, 46.61], [2.56, 2.73, 44.0], [4.39, 1.12, 43.69], [2.45, 3.38, 41.65], [4.19, 4.99, 41.35], [2.63, 1.61, 38.75], [4.37, 3.22, 38.45], [2.43, 5.48, 36.4], [4.26, 3.88, 36.1], [2.53, 2.56, 33.39], [4.28, 1.0, 33.24], [2.38, 3.3, 30.96], [4.21, 4.83, 30.81], [5.76, 7.31, 54.61], [7.57, 5.71, 54.28], [5.65, 7.95, 52.28], [7.38, 9.55, 51.96], [5.89, 6.13, 49.25], [7.63, 7.74, 48.96], [5.69, 10.0, 46.9], [7.52, 8.39, 46.61], [5.82, 7.25, 44.0], [7.65, 5.64, 43.69], [5.71, 7.9, 41.65], [7.45, 9.5, 41.35], [5.89, 6.13, 38.75], [7.63, 7.74, 38.45], [5.69, 10.0, 36.4], [7.52, 8.39, 36.1], [5.76, 7.18, 33.4], [7.56, 5.58, 33.11], [5.62, 7.88, 30.98], [7.46, 9.25, 30.78], [6.06, 2.79, 54.61], [0.74, 1.19, 54.28], [5.95, 3.44, 52.28], [7.69, 5.04, 51.96], [6.19, 1.61, 49.25], [0.8, 3.22, 48.96], [6.0, 5.48, 46.9], [7.83, 3.88, 46.61], [6.13, 2.73, 44.0], [0.82, 1.12, 43.69], [6.02, 3.38, 41.65], [7.75, 4.99, 41.35], [6.19, 1.61, 38.75], [0.8, 3.22, 38.45], [6.0, 5.48, 36.4], [7.83, 3.88, 36.1], [6.05, 2.51, 33.53], [0.79, 0.92, 33.04], [5.92, 3.18, 31.23], [7.6, 4.83, 30.74], [9.03, 11.83, 54.61], [3.7, 10.23, 54.28], [8.91, 12.47, 52.28], [0.85, 0.52, 51.96], [9.16, 10.65, 49.25], [3.76, 12.25, 48.96], [6.3, 0.97, 46.9], [3.66, 12.91, 46.61], [9.09, 11.76, 44.0], [3.78, 10.16, 43.69], [8.98, 12.42, 41.65], [0.92, 0.47, 41.35], [9.16, 10.65, 38.75], [3.76, 12.25, 38.45], [6.3, 0.97, 36.4], [3.66, 12.91, 36.1], [9.04, 11.69, 33.45], [3.72, 10.11, 33.27], [8.96, 12.19, 31.07], [0.9, 0.23, 30.75], [5.46, 11.83, 54.61], [7.27, 10.23, 54.28], [5.34, 12.47, 52.28], [4.42, 0.52, 51.96], [5.59, 10.65, 49.25], [7.33, 12.25, 48.96], [2.73, 0.97, 46.9], [7.22, 12.91, 46.61], [5.52, 11.76, 44.0], [7.35, 10.16, 43.69], [5.41, 12.42, 41.65], [4.49, 0.47, 41.35], [5.59, 10.65, 38.75], [7.33, 12.25, 38.45], [2.73, 0.97, 36.4], [7.22, 12.91, 36.1], [5.49, 11.71, 33.41], [7.3, 10.07, 32.98], [5.36, 12.18, 31.02], [4.47, 0.18, 30.44]], "largest_force_eV_per_A": 0.029}, "run_times": ["structure search with the learned potential PET-MAD and D3 (208 atoms): 449 s on 16 vCPUs (AMD EPYC).", "r²SCAN+rVV10 potentials and edges of a bulk crystal in our DFT code, 2 runs (8 atoms): 6 to 12 s each on 16 vCPUs (AMD EPYC, Intel Xeon).", "HSE06 band edges of a bulk crystal in our DFT code, 2 runs (8 atoms): 6 to 9 s each on 16 vCPUs (AMD EPYC).", "r²SCAN+rVV10 relaxation of a slab in our DFT code, 3 runs (88 to 208 atoms): 79 to 819 s each on 16 vCPUs (AMD EPYC, Intel Xeon).", "r²SCAN+rVV10 single point of a slab in our DFT code (208 atoms): 328 s on 60 vCPUs (Intel Xeon).", "r²SCAN+rVV10 single point of a slab in our DFT code, 2 runs (88 to 120 atoms): 107 to 119 s each on 16 vCPUs (Intel Xeon)."]}